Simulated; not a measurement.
{"formula": "SrMoO3(SeO3)", "space_group": "P-1", "property": "band gap", "method": {"name": "HSE06, without phonons or spin–orbit coupling, but for the values that name the coupling", "program": "dft", "known_error": "In our tests on 25 oxides of early transition metals to which it gave 2 to 4 eV, HSE06 missed the measured gap, mostly an edge of absorption, by 0.4 eV on average, and was usually too wide."}, "notes": ["HSE06's band edges were sought on its k-mesh, at points where the ground state's bands lie at or near their edges, and where its own levels pointed to a narrower gap. So a place that symmetry doesn't fix is usually taken from those bands, and is only rough.", "Coordinates of k are in the reciprocal axes of the conventional cell."], "structure": {"cell": {"a": 6.861, "b": 7.229, "c": 10.826, "alpha": 80.73, "beta": 78.49, "gamma": 89.42}, "sites": [["Sr", "2i", 0.1571, 0.2111, 0.1537], ["Sr", "2i", 0.2606, 0.3604, 0.488], ["Mo", "2i", 0.3345, 0.0553, 0.7936], ["Mo", "2i", 0.3335, 0.5496, 0.8022], ["Se", "2i", 0.1214, 0.6918, 0.2143], ["Se", "2i", 0.2178, 0.8571, 0.528], ["O", "2i", 0.012, 0.109, 0.8051], ["O", "2i", 0.0187, 0.1817, 0.393], ["O", "2i", 0.0216, 0.4781, 0.8228], ["O", "2i", 0.0817, 0.6304, 0.3745], ["O", "2i", 0.2304, 0.7855, 0.8235], ["O", "2i", 0.2924, 0.0665, 0.9537], ["O", "2i", 0.3016, 0.0284, 0.6013], ["O", "2i", 0.3224, 0.4457, 0.9568], ["O", "2i", 0.3342, 0.6557, 0.5875], ["O", "2i", 0.3619, 0.3141, 0.7248], ["O", "2i", 0.4128, 0.3889, 0.2467], ["O", "2i", 0.4192, 0.0067, 0.2379]], "relaxed_in": "r²SCAN", "starting_structure": "a guess, made by putting other elements into another crystal's structure, and relaxing or resizing it with learned potentials"}, "values": {"band_gap_eV": 3.61, "gap_type": "indirect", "valence_top_at": "zone-boundary point k = (0, 0, 0.5)", "conduction_bottom_at": "zone-boundary point k = (0, 0.5, 0)", "least_direct_gap_eV": 3.68, "least_direct_gap_at": "near k = (0.29, 0.48, 0.46)", "band_gap_with_spin_orbit_eV": 3.6}, "ground_state": {"method": "r²SCAN", "program": "dft", "energy_above_hull_meV_per_atom": 0, "band_gap_eV": 2.66, "magnetic_order": "none"}, "notes_on_the_results": {"notes": ["The gap with spin–orbit coupling is HSE06's, less the 0.01 eV that the coupling takes from the gap in r²SCAN on this structure."]}, "run_times": {"this_property": ["HSE06 single point with band energies (36 atoms, 24 k-points, bands at 6 k-points): 51 s on 32 vCPUs (AMD EPYC).", "r²SCAN+SOC single point with band energies (36 atoms, 24 k-points, with a search for the band edges over many further k-points): 44 s on 16 vCPUs (AMD EPYC).", "Together these used 39 vCPU-minutes.", "Of these, the runs added for a study of the band edges with spin–orbit coupling (methods run: r²SCAN+SOC) used 12 vCPU-minutes.", "A calculation may also rest on runs that weren't added for it."]}}